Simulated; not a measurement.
{"series": "Wet etching of TaO(OH)₂–OTaO(OH)₂ by H₃O⁺ (hydrolysis)", "what_changes": "the number of explicit waters", "about": "These values are gathered from the members' own records, and the series may have further members that aren't given here. A pair of members is compared in the methods that have both. The methods disagree on it if two put it in opposite orders, each by more than any stated margin, and it's otherwise too close to tell if one is within that margin. Signs are counted likewise. A percentage is null where the mean size is within the margin. Agreement between methods doesn't show that they're right.", "quantities": [{"quantity": "the free-energy barrier at 25 °C, in kJ/mol, as the largest rise from the separate reactants, their complex or an intermediate", "methods_and_checks": ["Each cluster is a free molecule, whose name gives the bond that breaks after a dash, or as atoms 1 and 2 of its SMILES, and one step's rate isn't a film's etch rate. The functionals' values are def2-TZVPD single points by PySCF 2.15.1, in SMD water unless another continuum is named, on B3LYP-D4's structures, which a learned potential proposed, and with B3LYP-D4's vibrations. Any CCSD(T) is Psi4 1.11's DLPNO, with MP2's correction to the basis limit and ωB97M-V's solvation. The separate reactants are the cluster alone, and the etchant with its waters, each at 1 mol/L but for water, which is pure. Every method's barrier is along the path whose top is the lowest found by ωB97M-V, though it may start from a minimum beside that path, and every method's highest free energy is on that same path, which needn't be the lowest by the other methods. These calculations missed their check against measurements. ωB97M-V's barriers are 13 kJ/mol (17%) off on average for molecules in water, and order 49 of 53 clearly different pairs rightly, but its differences are about as far off as the measured ones are large. Against films' etch rates it's 27 kJ/mol (30%) off for Si, Ge and their compounds, and 44 (54%) too low for metals' oxides. It orders only 24 of 35 clear pairs of films rightly, and wrongly makes nitride faster than silica in dilute HF, and Ge slower than Si in H₂O₂.", "A metal starts with at most four neighbours here, fewer than it has in many solids, and so may react far more easily than its film. Its levels include its uptake of water, which is taken to be fast, so they aren't like for like with a nonmetal's. It can take up only the case's own few waters, which it shares with any second metal, so it may still have too few.", {"for": ["no further water molecules", "1 further water molecule"], "about": "The continuum alone hydrates a small ion too weakly, so with few waters the separate reactants lie too high, by tens of kJ/mol where there are none, and the levels above them are too low. The barrier can still be much higher, with so little water to carry a proton or hydrate the group that leaves."}, "Water's own path also runs in such a bath, so a barrier above water's doesn't mean that this etchant slows the step."], "members": [{"member": "no further water molecules", "note": "Hydrolysis.", "ωB97M-V": 59.3, "PBE0-D3(BJ)": 55.8, "r²SCAN-D4": 56.8, "LC-ωPBE-D3(BJ)": 60.8, "ωB97M-V in C-PCM": 108.5}, {"member": "1 further water molecule", "note": "Hydrolysis. Its record lists a doubt.", "ωB97M-V": 58.2, "PBE0-D3(BJ)": 46.3, "r²SCAN-D4": 53.2, "LC-ωPBE-D3(BJ)": 59.9, "ωB97M-V in C-PCM": 119.2}, {"member": "2 further water molecules", "note": "Hydrolysis. Its record lists a doubt.", "ωB97M-V": 55.8, "PBE0-D3(BJ)": 48.4, "r²SCAN-D4": 55.4, "LC-ωPBE-D3(BJ)": 55.6, "ωB97M-V in C-PCM": 85.0}, {"member": "3 further water molecules", "note": "Hydrolysis.", "ωB97M-V": 67.7, "PBE0-D3(BJ)": 62.7, "r²SCAN-D4": 69.2, "LC-ωPBE-D3(BJ)": 69.0, "ωB97M-V in C-PCM": 79.5}, {"member": "4 further water molecules", "note": "Hydrolysis.", "ωB97M-V": 64.5, "PBE0-D3(BJ)": 58.5, "r²SCAN-D4": 63.6, "LC-ωPBE-D3(BJ)": 64.7, "ωB97M-V in C-PCM": 86.1}, {"member": "6 further water molecules", "note": "Hydrolysis.", "ωB97M-V": 66.2, "PBE0-D3(BJ)": 60.1, "r²SCAN-D4": 65.5, "LC-ωPBE-D3(BJ)": 66.4, "ωB97M-V in C-PCM": 86.0}], "agreement": {"margin": 4.0, "all methods": {"on_each_member's_sign": {"agree": 6, "disagree": 0}, "on_each_pair's_order": {"agree": 0, "disagree": 9, "too_close_to_tell": 6}}, "PBE0-D3(BJ) against ωB97M-V": {"on_each_member's_sign": {"agree": 6, "disagree": 0}, "on_each_pair's_order": {"agree": 8, "disagree": 0, "too_close_to_tell": 7}, "mean_difference": -6.65, "mean_absolute_difference_as_percent_of_the_mean_size": 10.7, "mean_absolute_difference_in_changes_between_members_as_percent_of_their_mean_size": 55.6}, "r²SCAN-D4 against ωB97M-V": {"on_each_member's_sign": {"agree": 6, "disagree": 0}, "on_each_pair's_order": {"agree": 9, "disagree": 0, "too_close_to_tell": 6}, "mean_difference": -1.33, "mean_absolute_difference_as_percent_of_the_mean_size": 3.0, "mean_absolute_difference_in_changes_between_members_as_percent_of_their_mean_size": 44.0}, "LC-ωPBE-D3(BJ) against ωB97M-V": {"on_each_member's_sign": {"agree": 6, "disagree": 0}, "on_each_pair's_order": {"agree": 8, "disagree": 0, "too_close_to_tell": 7}, "mean_difference": 0.783, "mean_absolute_difference_as_percent_of_the_mean_size": 1.4, "mean_absolute_difference_in_changes_between_members_as_percent_of_their_mean_size": 16.3}, "ωB97M-V in C-PCM against ωB97M-V": {"on_each_member's_sign": {"agree": 6, "disagree": 0}, "on_each_pair's_order": {"agree": 0, "disagree": 7, "too_close_to_tell": 8}, "mean_difference": 32.1, "mean_absolute_difference_as_percent_of_the_mean_size": 51.8, "mean_absolute_difference_in_changes_between_members_as_percent_of_their_mean_size": 385.3}}}, {"quantity": "the path's highest free energy above the separate reactants at 25 °C, in kJ/mol", "methods_and_checks": ["Each cluster is a free molecule, whose name gives the bond that breaks after a dash, or as atoms 1 and 2 of its SMILES, and one step's rate isn't a film's etch rate. The functionals' values are def2-TZVPD single points by PySCF 2.15.1, in SMD water unless another continuum is named, on B3LYP-D4's structures, which a learned potential proposed, and with B3LYP-D4's vibrations. Any CCSD(T) is Psi4 1.11's DLPNO, with MP2's correction to the basis limit and ωB97M-V's solvation. The separate reactants are the cluster alone, and the etchant with its waters, each at 1 mol/L but for water, which is pure. Every method's barrier is along the path whose top is the lowest found by ωB97M-V, though it may start from a minimum beside that path, and every method's highest free energy is on that same path, which needn't be the lowest by the other methods. These calculations missed their check against measurements. ωB97M-V's barriers are 13 kJ/mol (17%) off on average for molecules in water, and order 49 of 53 clearly different pairs rightly, but its differences are about as far off as the measured ones are large. Against films' etch rates it's 27 kJ/mol (30%) off for Si, Ge and their compounds, and 44 (54%) too low for metals' oxides. It orders only 24 of 35 clear pairs of films rightly, and wrongly makes nitride faster than silica in dilute HF, and Ge slower than Si in H₂O₂.", "A metal starts with at most four neighbours here, fewer than it has in many solids, and so may react far more easily than its film. Its levels include its uptake of water, which is taken to be fast, so they aren't like for like with a nonmetal's. It can take up only the case's own few waters, which it shares with any second metal, so it may still have too few.", {"for": ["no further water molecules", "1 further water molecule"], "about": "The continuum alone hydrates a small ion too weakly, so with few waters the separate reactants lie too high, by tens of kJ/mol where there are none, and the levels above them are too low. The barrier can still be much higher, with so little water to carry a proton or hydrate the group that leaves."}, "Water's own path also runs in such a bath, so a barrier above water's doesn't mean that this etchant slows the step."], "members": [{"member": "no further water molecules", "ωB97M-V": -10.6, "PBE0-D3(BJ)": -10.0, "r²SCAN-D4": -11.3, "LC-ωPBE-D3(BJ)": -11.0, "ωB97M-V in C-PCM": 16.3}, {"member": "1 further water molecule", "ωB97M-V": -0.6, "PBE0-D3(BJ)": 4.2, "r²SCAN-D4": 4.3, "LC-ωPBE-D3(BJ)": 0.6, "ωB97M-V in C-PCM": 19.9}, {"member": "2 further water molecules", "ωB97M-V": -31.6, "PBE0-D3(BJ)": -16.2, "r²SCAN-D4": -24.5, "LC-ωPBE-D3(BJ)": -30.2, "ωB97M-V in C-PCM": -46.7}, {"member": "3 further water molecules", "ωB97M-V": -34.7, "PBE0-D3(BJ)": -10.0, "r²SCAN-D4": -27.6, "LC-ωPBE-D3(BJ)": -31.7, "ωB97M-V in C-PCM": -66.7}, {"member": "4 further water molecules", "ωB97M-V": -52.7, "PBE0-D3(BJ)": -29.4, "r²SCAN-D4": -46.1, "LC-ωPBE-D3(BJ)": -53.1, "ωB97M-V in C-PCM": -82.8}, {"member": "6 further water molecules", "ωB97M-V": -53.7, "PBE0-D3(BJ)": -30.9, "r²SCAN-D4": -49.0, "LC-ωPBE-D3(BJ)": -50.9, "ωB97M-V in C-PCM": -84.7}], "agreement": {"margin": 4.0, "all methods": {"on_each_member's_sign": {"agree": 4, "disagree": 1, "too_close_to_tell": 1}, "on_each_pair's_order": {"agree": 11, "disagree": 1, "too_close_to_tell": 3}}, "PBE0-D3(BJ) against ωB97M-V": {"on_each_member's_sign": {"agree": 5, "disagree": 0, "too_close_to_tell": 1}, "on_each_pair's_order": {"agree": 12, "disagree": 0, "too_close_to_tell": 3}, "mean_difference": 15.3, "mean_absolute_difference_as_percent_of_the_mean_size": 49.8, "mean_absolute_difference_in_changes_between_members_as_percent_of_their_mean_size": 46.4}, "r²SCAN-D4 against ωB97M-V": {"on_each_member's_sign": {"agree": 5, "disagree": 0, "too_close_to_tell": 1}, "on_each_pair's_order": {"agree": 13, "disagree": 0, "too_close_to_tell": 2}, "mean_difference": 4.95, "mean_absolute_difference_as_percent_of_the_mean_size": 16.9, "mean_absolute_difference_in_changes_between_members_as_percent_of_their_mean_size": 12.1}, "LC-ωPBE-D3(BJ) against ωB97M-V": {"on_each_member's_sign": {"agree": 5, "disagree": 0, "too_close_to_tell": 1}, "on_each_pair's_order": {"agree": 13, "disagree": 0, "too_close_to_tell": 2}, "mean_difference": 1.27, "mean_absolute_difference_as_percent_of_the_mean_size": 5.0, "mean_absolute_difference_in_changes_between_members_as_percent_of_their_mean_size": 6.8}, "ωB97M-V in C-PCM against ωB97M-V": {"on_each_member's_sign": {"agree": 4, "disagree": 1, "too_close_to_tell": 1}, "on_each_pair's_order": {"agree": 12, "disagree": 0, "too_close_to_tell": 3}, "mean_difference": -10.1, "mean_absolute_difference_as_percent_of_the_mean_size": 84.6, "mean_absolute_difference_in_changes_between_members_as_percent_of_their_mean_size": 117.5}}}]}